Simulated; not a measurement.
{"property": "nucleation of a metal on a surface: a small cluster, flat against heaped", "metal": "Zn", "atoms": 3, "substrate": "W(110)", "series": ["Zn clusters on W(110), by the number of atoms", "Clusters of 3 atoms on W(110), by the metal", "Clusters of 3 Zn atoms, by the substrate"], "slab": "The slab was cut from the bulk crystal, and its lowest 48 atoms are held. Its cell has 96 atoms.", "method": "Plane-wave PAW DFT, with a dipole correction, a 3×3 k-mesh and 0.15 eV of Gaussian smearing, from which the energies are extrapolated to none. r²SCAN+rVV10 (cutoff 450 eV) chose the structures. RPBE (420 eV) and PBEsol (420 eV) relaxed those again wherever they give a value, with no wider search. Each of these has its own lattice constant. In the DFT code each final energy had a search for lower electronic states with collinear spins, which doesn't try every magnetic order. There is no spin–orbit, zero-point or thermal term, and no vibrations were calculated. The free atom is in each method's lowest state, which needn't be the real atom's.", "search": "The learned potentials PET-MAD-S v1.6.0 and PET-OMat-S v1.0.0 (with D3) relaxed 200 random, grown and altered starts, and any that split or came within 4.3 Å of its periodic image was dropped. r²SCAN+rVV10 at 450 eV on a 2×2 k-mesh shifted off Γ began to relax 12 of their low structures, and went on with 8, of which 4 had the full settings. A potential also chose some of the relaxations' steps, but every structure here ends on DFT's own forces (at most 0.06 eV/Å, or 0.08 in the other relaxed methods).", "definitions": "A cluster is heaped if an atom sits on top of others, or stands over 1.2 Å above one and clearly further from the slab, so an upright one counts. Any other is called flat, and can be tilted, puckered or even three-dimensional. Either may be a saddle. One under which a bond of the slab has parted counts apart, as reacted. Reactions, alloying and defects weren't searched for. But for their difference, the energies are of the lower of flat and heaped, and a positive binding is a gain.", "known_errors": "This method missed our own marks against measurements. In r²SCAN+rVV10, dimers' binding on metals had a median error of 47% (0.09 eV; always guessing the measured median gives 34%), too strong in 6 of 14, with the right sign in 10 of 11 changes over 0.1 eV. Lone atoms' binding, nearly all on metals, had a median error of 26% (0.53 eV; always guessing the measured median gives 15%), too strong in 21 of 26, with the right sign in 48 of 62 changes over 0.1 eV. Whether the flat cluster of six is the lower gave the observed wetting in 50 of 59 pairs, and wrongly said 'wets' in 9 and 'does not wet' in 0, while guessing that metals alone are wetted gets 50. No nitride, silica or passivated face was among these. A search of twice the effort from another seed, on 25 random pairs of this sort, ended over 0.1 eV lower for 8 of 129 structures and as much higher for 1 (by at most 1.2 eV, or 11% of that one's binding against free atoms). It found 6 forms that the first hadn't, and missed 3. With a denser mesh (and a metal one layer thicker) or a wider sheet, the binding per atom of 12 clusters of four against free atoms moved by at most 0.09 eV (2%). Heaped less flat moved by at most 0.11 eV (10% of its mean size), but for one case whose new search missed the lowest heap, by 2.0 eV.", "energies_eV": {"heaped less flat, for the whole cluster (positive if flat is lower)": {"r²SCAN+rVV10": 1.4, "RPBE": 0.91, "PBEsol": 1.31}, "binding per atom, against lone adatoms": {"r²SCAN+rVV10": 0.15, "RPBE": 0.08, "PBEsol": 0.15}, "binding of the last atom, against a lone adatom": {"r²SCAN+rVV10": 0.27, "RPBE": 0.16, "PBEsol": 0.28}, "energy per atom over the bulk metal": {"r²SCAN+rVV10": -0.43, "RPBE": -0.47, "PBEsol": -0.4}, "binding per atom, against free atoms": {"r²SCAN+rVV10": 2.11, "RPBE": 1.21, "PBEsol": 1.98}}, "agreement_on_the_sign": {"heaped less flat, for the whole cluster (positive if flat is lower)": "all 3 methods agree", "binding per atom, against lone adatoms": "all 3 methods agree"}, "structures_in_r²SCAN+rVV10": {"surface_cell_ang": [[10.95, -7.74], [7.3, 10.33]], "flat": {"shape": "planar", "raised_atoms": 0, "distances_between_neighbours_ang": [2.64, 2.64, 3.12], "each_atom's_nearest_in_the_slab_ang": ["W 2.56, W 2.61, W 2.88", "W 2.56, W 2.61, W 2.88", "W 2.58, W 2.58, W 2.88"], "heights_over_the_clean_slab's_highest_atom_but_H_ang": [2.01, 2.01, 1.99], "largest_move_of_a_slab_atom_but_H_ang": 0.1, "bader_charge_e": -0.24, "atoms'_Hirshfeld_moments_muB": [0.0, 0.0, 0.0], "moment_of_the_cell_muB": 0.0, "work_function_eV": 4.66, "binding_within_the_cluster_lifted_off_and_frozen_eV": 0.4, "binding_of_that_frozen_cluster_to_the_slab_eV": 5.94, "distance_to_its_periodic_image_ang": 9.5, "atoms_from_its_middle_ang": ["Zn 0.32 1.68 0.01", "Zn -1.48 -0.86 0.01", "Zn 1.16 -0.82 -0.01"], "nearest_slab_atoms_ang": ["W -0.72 0.51 -2.02", "W 0.15 -2.17 -1.97", "W 2.09 0.58 -1.97", "W -2.58 -2.13 -1.99", "W 1.15 3.14 -1.99", "W 2.92 -2.06 -1.93", "W -1.60 3.09 -1.96", "W -3.45 0.48 -1.96"]}, "heaped": {"shape": "planar", "raised_atoms": 1, "distances_between_neighbours_ang": [2.44, 2.45], "each_atom's_nearest_in_the_slab_ang": ["W 3.88", "W 2.60, W 2.67, W 2.79", "W 2.63, W 2.67, W 2.75"], "heights_over_the_clean_slab's_highest_atom_but_H_ang": [3.76, 2.05, 2.06], "largest_move_of_a_slab_atom_but_H_ang": 0.06, "bader_charge_e": -0.1, "atoms'_Hirshfeld_moments_muB": [0.0, 0.0, 0.0], "moment_of_the_cell_muB": 0.0, "work_function_eV": 4.6, "binding_within_the_cluster_lifted_off_and_frozen_eV": 0.18, "binding_of_that_frozen_cluster_to_the_slab_eV": 4.75, "distance_to_its_periodic_image_ang": 10.7, "atoms_from_its_middle_ang": ["Zn -0.03 -0.33 1.14", "Zn 1.68 0.01 -0.57", "Zn -1.65 0.31 -0.57"], "nearest_slab_atoms_ang": ["W 2.35 1.47 -2.62", "W -2.27 -1.20 -2.62", "W 0.46 -1.19 -2.61", "W -0.37 1.47 -2.60", "W -3.16 1.43 -2.57", "W 3.23 -1.15 -2.57"]}}, "lone_adatom": {"binding_against_the_free_atom_eV": {"r²SCAN+rVV10": 1.96, "RPBE": 1.13, "PBEsol": 1.83}, "in_r²SCAN+rVV10": {"each_atom's_nearest_in_the_slab_ang": ["W 2.57, W 2.57, W 2.94, W 2.95"], "heights_over_the_clean_slab's_highest_atom_but_H_ang": [1.97], "largest_move_of_a_slab_atom_but_H_ang": 0.06, "bader_charge_e": -0.04, "atoms'_Hirshfeld_moments_muB": [0.0], "moment_of_the_cell_muB": 0.0, "work_function_eV": 4.8}}, "free_atom's_unpaired_electrons": {"r²SCAN+rVV10": 0.0, "RPBE": 0.0, "PBEsol": 0.0}, "bulk_metal_cohesive_energy_eV": {"r²SCAN+rVV10": 1.69, "RPBE": 0.74, "PBEsol": 1.58}, "clean_slab_in_r²SCAN+rVV10": {"work_function_eV": 4.98}, "other_runs": "Those of the lone adatom, the clean slab and the other references are in this pair's record of two atoms, and each smaller cluster's in its own.", "run_times": ["search for a cluster's structures on the learned potential PET-MAD-S v1.6.0 (99 atoms): 523 s on 8 vCPUs (AMD EPYC).", "search for a cluster's structures on the learned potential PET-OMat-S v1.0.0 (99 atoms): 257 s on 8 vCPUs (AMD EPYC).", "r²SCAN+rVV10 points of a first look at a cluster (first steps chosen on PET-MAD-S v1.6.0, corrected to them), in the DFT code, 4 runs (99 atoms): 156 to 418 s each on 8 vCPUs (AMD EPYC, AMD EPYC 9755).", "r²SCAN+rVV10 points of a first look at a cluster (first steps chosen on PET-OMat-S v1.0.0, corrected to them), in the DFT code, 8 runs (99 atoms): 159 to 332 s each on 8 vCPUs (AMD EPYC, AMD EPYC 9755, Intel Xeon).", "r²SCAN+rVV10 points that relax a cluster, with the search for lower states (first steps chosen on PET-MAD-S v1.6.0, corrected to them), in the DFT code, 2 runs (99 atoms): 1,094 to 1,617 s each on 32 vCPUs (AMD EPYC 9755, Intel Xeon).", "r²SCAN+rVV10 points that relax a cluster, with the search for lower states (first steps chosen on PET-OMat-S v1.0.0, corrected to them), in the DFT code, 2 runs (99 atoms): 451 to 705 s each on 32 vCPUs (AMD EPYC).", "RPBE points that relax a cluster, with the search for lower states (first steps chosen on PET-MAD-S v1.6.0, corrected to them), in the DFT code (99 atoms): 396 s on 32 vCPUs (AMD EPYC 9755).", "PBEsol points that relax a cluster, with the search for lower states (first steps chosen on PET-MAD-S v1.6.0, corrected to them), in the DFT code (99 atoms): 262 s on 32 vCPUs (AMD EPYC 9755).", "r²SCAN+rVV10 single points of a cluster lifted off its slab, with the search for lower states, in the DFT code, 2 runs (3 atoms): 35 to 44 s each on 8 vCPUs (AMD EPYC 9755).", "RPBE points that relax a cluster, with the search for lower states (first steps chosen on PET-OMat-S v1.0.0, corrected to them), in the DFT code (99 atoms): 1,031 s on 32 vCPUs (Intel Xeon).", "PBEsol points that relax a cluster, with the search for lower states (first steps chosen on PET-OMat-S v1.0.0, corrected to them), in the DFT code (99 atoms): 171 s on 32 vCPUs (AMD EPYC)."]}